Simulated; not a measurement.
{"series": "Wet etching by H₂PO₄⁻, with 3 further water molecules: Si(OH)₃ bound to another Si through O", "what_changes": "the group that leaves", "about": "These values are gathered from the members' own records, and the series may have further members that aren't given here. A pair of members is compared in the methods that have both. The methods disagree on it if two put it in opposite orders, each by more than any stated margin, and it's otherwise too close to tell if one is within that margin. Signs are counted likewise. A percentage is null where the mean size is within the margin. Agreement between methods doesn't show that they're right.", "quantities": [{"quantity": "the free-energy barrier at 25 °C, in kJ/mol, as the largest rise from the separate reactants, their complex or an intermediate", "methods_and_checks": ["Each cluster is a free molecule, whose name gives the bond that breaks after a dash, or as atoms 1 and 2 of its SMILES, and one step's rate isn't a film's etch rate. The functionals' values are def2-TZVPD single points by PySCF 2.15.1, in SMD water unless another continuum is named, on B3LYP-D4's structures, which a learned potential proposed, and with B3LYP-D4's vibrations. Any CCSD(T) is Psi4 1.11's DLPNO, with MP2's correction to the basis limit and ωB97M-V's solvation. The separate reactants are the cluster alone, and the etchant with its waters, each at 1 mol/L but for water, which is pure. Every method's barrier is along the path whose top is the lowest found by ωB97M-V, though it may start from a minimum beside that path, and every method's highest free energy is on that same path, which needn't be the lowest by the other methods. These calculations missed their check against measurements. ωB97M-V's barriers are 13 kJ/mol (17%) off on average for molecules in water, and order 49 of 53 clearly different pairs rightly, but its differences are about as far off as the measured ones are large. Against films' etch rates it's 27 kJ/mol (30%) off for Si, Ge and their compounds, and 44 (54%) too low for metals' oxides. It orders only 24 of 35 clear pairs of films rightly, and wrongly makes nitride faster than silica in dilute HF, and Ge slower than Si in H₂O₂."], "members": [{"member": "Si(OH)₃–OSiH₃", "note": "Associative.", "ωB97M-V": 61.8, "PBE0-D3(BJ)": 65.4, "r²SCAN-D4": 62.1, "LC-ωPBE-D3(BJ)": 64.2}, {"member": "Si(OH)₃–OSi(OH)₃", "note": "Associative.", "ωB97M-V": 65.9, "PBE0-D3(BJ)": 68.6, "r²SCAN-D4": 64.6, "LC-ωPBE-D3(BJ)": 64.7, "ωB97M-V in C-PCM": 67.9}]}, {"quantity": "the path's highest free energy above the separate reactants at 25 °C, in kJ/mol", "methods_and_checks": ["Each cluster is a free molecule, whose name gives the bond that breaks after a dash, or as atoms 1 and 2 of its SMILES, and one step's rate isn't a film's etch rate. The functionals' values are def2-TZVPD single points by PySCF 2.15.1, in SMD water unless another continuum is named, on B3LYP-D4's structures, which a learned potential proposed, and with B3LYP-D4's vibrations. Any CCSD(T) is Psi4 1.11's DLPNO, with MP2's correction to the basis limit and ωB97M-V's solvation. The separate reactants are the cluster alone, and the etchant with its waters, each at 1 mol/L but for water, which is pure. Every method's barrier is along the path whose top is the lowest found by ωB97M-V, though it may start from a minimum beside that path, and every method's highest free energy is on that same path, which needn't be the lowest by the other methods. These calculations missed their check against measurements. ωB97M-V's barriers are 13 kJ/mol (17%) off on average for molecules in water, and order 49 of 53 clearly different pairs rightly, but its differences are about as far off as the measured ones are large. Against films' etch rates it's 27 kJ/mol (30%) off for Si, Ge and their compounds, and 44 (54%) too low for metals' oxides. It orders only 24 of 35 clear pairs of films rightly, and wrongly makes nitride faster than silica in dilute HF, and Ge slower than Si in H₂O₂."], "members": [{"member": "Si(OH)₃–OSiH₃", "ωB97M-V": 61.8, "PBE0-D3(BJ)": 63.8, "r²SCAN-D4": 59.5, "LC-ωPBE-D3(BJ)": 64.2}, {"member": "Si(OH)₃–OSi(OH)₃", "ωB97M-V": 55.5, "PBE0-D3(BJ)": 49.3, "r²SCAN-D4": 44.0, "LC-ωPBE-D3(BJ)": 53.1, "ωB97M-V in C-PCM": 46.5}]}]}